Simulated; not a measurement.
{"series": "Single impacts of He on bare W(100), along the normal, aimed at point 27 of an evenly scattered sequence", "what_changes": "the impact's energy", "about": "These values are gathered from the members' own records, and the series may have further members that aren't given here. A pair of members is compared in the methods that have both. The methods disagree on it if two put it in opposite orders, each by more than any stated margin, and it's otherwise too close to tell if one is within that margin. Signs are counted likewise. A percentage is null where the mean size is within the margin. Agreement between methods doesn't show that they're right.", "quantities": [{"quantity": "the share of its energy that the projectile takes away, in %", "methods_and_checks": ["Each value is from one trajectory of a neutral atom into a slab at rest, by Born–Oppenheimer dynamics in VASP in the functional that is named. In r²SCAN this method passed our check against measured scattering and trapping of noble gases on Pt and W, which doesn't test damage or sputtering. The periodic cells are small, which can change what leaves and the damage. Such cells were tested against much larger ones with Ar, on a learned potential. Where either cell lost an atom off its top, both lost as many in about 70%. The counts of broken bonds differed by 28% of their mean. Bonds are judged by distance."], "members": [{"member": "8 eV", "note": "In r²SCAN: The He is reflected, and keeps 7.56 eV (94.5% of its energy). Nothing else leaves within 100 fs. No bond is left broken or new.", "r²SCAN": 94.5}, {"member": "15 eV", "note": "In r²SCAN: The He is reflected, and keeps 14.22 eV (94.8% of its energy). Nothing else leaves within 96 fs. No bond is left broken or new. Its own record lists a doubt.", "r²SCAN": 94.8}, {"member": "25 eV", "note": "In r²SCAN: The He is reflected, and keeps 23.79 eV (95.2% of its energy). Nothing else leaves within 93 fs. No bond is left broken or new.", "r²SCAN": 95.2}]}, {"quantity": "the projectile's greatest depth beneath the host's highest atom, in Å", "methods_and_checks": ["Each value is from one trajectory of a neutral atom into a slab at rest, by Born–Oppenheimer dynamics in VASP in the functional that is named. In r²SCAN this method passed our check against measured scattering and trapping of noble gases on Pt and W, which doesn't test damage or sputtering."], "members": [{"member": "8 eV", "r²SCAN": -1.1}, {"member": "15 eV", "note": "Its own record lists a doubt.", "r²SCAN": -0.94}, {"member": "25 eV", "r²SCAN": -0.8}]}, {"quantity": "the greatest kinetic energy of any of the slab's atoms, in eV", "methods_and_checks": ["Each value is from one trajectory of a neutral atom into a slab at rest, by Born–Oppenheimer dynamics in VASP in the functional that is named. In r²SCAN this method passed our check against measured scattering and trapping of noble gases on Pt and W, which doesn't test damage or sputtering."], "members": [{"member": "8 eV", "r²SCAN": 0.43}, {"member": "15 eV", "note": "Its own record lists a doubt.", "r²SCAN": 0.78}, {"member": "25 eV", "r²SCAN": 1.23}]}, {"quantity": "the potential energy at the step with the greatest force on the projectile, in eV", "methods_and_checks": ["Single points in VASP on structures from one r²SCAN trajectory for each member, counted from the slab at rest and the projectile far away. All the methods share those structures, and what an impact leaves is partly chance, so their agreement doesn't make a jump between members a trend. No such energy has been checked against a measurement."], "members": [{"member": "8 eV", "r²SCAN": 6.89, "r²SCAN+rVV10": 6.83, "PBEsol": 6.55, "RPBE": 7.22}, {"member": "15 eV", "note": "Its own record lists a doubt.", "r²SCAN": 12.1, "r²SCAN+rVV10": 12.06, "PBEsol": 11.7, "RPBE": 12.46}, {"member": "25 eV", "r²SCAN": 19.11, "r²SCAN+rVV10": 19.08, "PBEsol": 18.65, "RPBE": 19.5}], "agreement": {"margin": 0.2, "all methods": {"on_each_member's_sign": {"agree": 3, "disagree": 0}, "on_each_pair's_order": {"agree": 3, "disagree": 0}}, "r²SCAN+rVV10 against r²SCAN": {"on_each_member's_sign": {"agree": 3, "disagree": 0}, "on_each_pair's_order": {"agree": 3, "disagree": 0}, "mean_difference": -0.0433, "mean_absolute_difference_as_percent_of_the_mean_size": 0.3, "mean_absolute_difference_in_changes_between_members_as_percent_of_their_mean_size": 0.2}, "PBEsol against r²SCAN": {"on_each_member's_sign": {"agree": 3, "disagree": 0}, "on_each_pair's_order": {"agree": 3, "disagree": 0}, "mean_difference": -0.4, "mean_absolute_difference_as_percent_of_the_mean_size": 3.1, "mean_absolute_difference_in_changes_between_members_as_percent_of_their_mean_size": 1.0}, "RPBE against r²SCAN": {"on_each_member's_sign": {"agree": 3, "disagree": 0}, "on_each_pair's_order": {"agree": 3, "disagree": 0}, "mean_difference": 0.36, "mean_absolute_difference_as_percent_of_the_mean_size": 2.8, "mean_absolute_difference_in_changes_between_members_as_percent_of_their_mean_size": 0.5}}}]}